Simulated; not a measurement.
{"formula": "Sr4Fe3RuO12", "space_group": "P4/mmm", "property": "magnetic ground state among collinear orders", "method": {"name": "r²SCAN", "program": "dft", "known_error": "On oxides and halides that come out as metals without a U in our tests, it told rightly whether a magnet has a net moment or is an antiferromagnet in 25 of 44, and gave moments to 32 of 38 that have no magnetic order. Its competing phases and elements may have used any of our builds. Put on one zero, their energies agreed within 0.13 meV per atom in nine of ten, but about one magnetic run in fifty ended in another state."}, "notes": ["The moments are spins alone, and a site's is that within a sphere whose radius is about 0.4 of its atom's shortest bond. That holds only a third to three quarters of a 4d or 5d ion's spin.", "A label such as Fe1 counts that element's sites, in the structure's order.", "The polarisation is averaged over about 0.1 eV.", "Moments that are too large can reverse the polarisation's sign, as they do in iron.", "In our tests r²SCAN made most magnetic metals' net moments too large, a few by over half. A weak moment can be several times too large, and even a large one may not be real.", "Without a U, r²SCAN can turn an insulating oxide or halide with moments into a metal."], "caution": "Some of these results are doubtful; see the notes after them.", "structure": {"cell": {"a": 5.486, "c": 7.738}, "sites": [["Sr", "4i", 0, 0.5, 0.2432], ["Fe", "1a", 0, 0, 0], ["Fe", "1b", 0, 0, 0.5], ["Fe", "1c", 0.5, 0.5, 0], ["Ru", "1d", 0.5, 0.5, 0.5], ["O", "2g", 0, 0, 0.2421], ["O", "2h", 0.5, 0.5, 0.2502], ["O", "4j", 0.2451, 0.2451, 0], ["O", "4k", 0.2522, 0.2522, 0.5]], "relaxed_in": "r²SCAN", "starting_structure": "a guess, made by putting other elements into another crystal's structure, and relaxing or resizing it with learned potentials"}, "values": {"magnetic_order": "ferrimagnetic", "kind_of_order_is_decided_in_this_method": true, "net_moment_μB_per_formula_unit": 9.98, "magnetisation_T": 0.5, "site_moments_μB": {"Fe1": 2.86, "Fe2": 3.72, "Fe3": 3.6, "Ru": -1.33, "O1": 0.15, "O3": 0.14}, "spin_polarisation_at_fermi_level_percent": 18, "list_of_orders": [{"order": "the ground state's order (spins opposed in none of the Fe1–Fe2 pairs at 3.88 Å, all of the Fe3–Ru pairs at 3.88 Å, none of the Fe1–Fe3 pairs at 3.88 Å and all of the Fe2–Ru pairs at 3.88 Å)", "energy_meV_per_magnetic_atom": -48}, {"order": "spins opposed in none of the Fe1–Fe2 pairs at 3.88 Å, all of the Fe3–Ru pairs at 3.88 Å, half of the Fe1–Fe3 pairs at 3.88 Å and half of the Fe2–Ru pairs at 3.88 Å", "energy_meV_per_magnetic_atom": -41}, {"order": "spins opposed in half of the Fe1–Fe2 pairs at 3.88 Å, half of the Fe3–Ru pairs at 3.88 Å, none of the Fe1–Fe3 pairs at 3.88 Å and all of the Fe2–Ru pairs at 3.88 Å", "energy_meV_per_magnetic_atom": -36}, {"order": "parallel spins (1.6 μB on Ru)", "energy_meV_per_magnetic_atom": 0}, {"order": "spins opposed in all of the Fe1–Fe2 pairs at 3.88 Å, all of the Fe3–Ru pairs at 3.88 Å, all of the Fe1–Fe3 pairs at 3.88 Å and all of the Fe2–Ru pairs at 3.88 Å", "energy_meV_per_magnetic_atom": 113}]}, "ground_state": {"method": "r²SCAN", "program": "dft", "energy_above_hull_meV_per_atom": 5}, "notes_on_the_results": {"notes": ["By their coarse meshes of k-points, the list's energies can be several meV off.", "Spins are opposed in all of the Fe3–Ru pairs at 3.87 Å and in none of the Fe1–Fe3 pairs at 3.88 Å. The pairs that O bridges at over 140° are Fe–O–Fe at 3.88 Å (180°), all parallel; and Fe–O–Ru at 3.88 Å (180°), all opposed.", "This is the lowest state found from 30 collinear starts. The list's distances and energies, per Fe or Ru atom, are from rougher runs with fewer k-points, on the structure relaxed from parallel spins. With the two compared states relaxed and with the full k-points, this state lies 55 meV per Fe or Ru atom below parallel spins. The list leaves out further states, from −30 up.", "The majority spin has a gap of 0.37 eV, with the Fermi level within 0.05 eV of its lower edge.", "The ground state leaves out spin–orbit coupling, which is strong on Ru, and can change or remove the moments, and with them the order and any gap."]}}